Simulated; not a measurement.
{"property": "wetting of a surface by a metal: the energies of its first pseudomorphic layers", "metal": "Zn", "substrate": "TiN(111), with a full layer of O in the places of the next N", "series": ["Whole layers on TiN(111), with a full layer of O in the places of the next N, by the metal", "Whole layers of Zn, by the substrate"], "slab": "The slab was cut from the bulk crystal, with 7 atomic layers, of which 4 are Ti. The lowest 3 are held at the bulk's places. A held layer of O covers its back. Its cell has 9 atoms. The full, ordered layer is an idealised ending.", "method": "Plane-wave PAW DFT, with a dipole correction, a 16×16 k-mesh and 0.15 eV of Gaussian smearing, from which the energies are extrapolated to none. r²SCAN+rVV10 (cutoff 570 eV) chose the structures. PBEsol (510 eV), rev-vdW-DF2 (510 eV) and RPBE (510 eV) relaxed those again wherever they give a value, with no wider search. All are on r²SCAN+rVV10's lattice. In the DFT code each final energy had a search for lower electronic states with collinear spins, which doesn't try every magnetic order. There is no spin–orbit, zero-point or thermal term, and no vibrations were calculated. The free atom is in each method's lowest state, which needn't be the real atom's.", "search": "Each layer has one atom in the face's smallest cell. It was relaxed from several symmetric places on each of the lowest stacks so far. Each method then relaxed the best again from a shifted start with no symmetry, while the other places may be saddles. The face's smallest cell allows nothing with a longer period, such as a slightly denser or looser layer, a dislocation, a ripple, or an alloy or antiferromagnetic order within a layer, any of which could lie lower. The clean face is unreconstructed too, which favours wetting where the real one reconstructs.", "definitions": "A layer's energy is the best stack's with it less the best without it, for each atom, over the unstrained bulk metal. If the first is negative, a whole layer is lower than large islands on this bare surface, so the metal wets it in equilibrium. If it's positive, this pseudomorphic layer alone doesn't wet.", "known_errors": "This method missed our own mark against measurements. In r²SCAN+rVV10 the first layer's sign gave the observed growth in 29 of 35 pairs, and wrongly said 'wets' in 1 and 'does not wet' in 5, while guessing that metals alone are wetted gets 29. Most of the latter misses are cobalt's. Real growth needn't be in equilibrium, and no nitride or carbide was among those pairs. On twelve of their own faces, metals' layers, which should be zero, were within 0.04 eV of it (about 1% of their cohesive energies). The smallest cell can hold a layer that isn't stable. ", "layers'_energies_over_the_bulk_metal_eV": {"layer 1": {"r²SCAN+rVV10": 0.38, "PBEsol": 0.45, "rev-vdW-DF2": 0.24, "RPBE": 0.29}, "layer 2": {"r²SCAN+rVV10": 0.19, "PBEsol": 0.16, "rev-vdW-DF2": 0.15, "RPBE": 0.13}, "layer 3": {"r²SCAN+rVV10": 0.1, "PBEsol": 0.09, "rev-vdW-DF2": 0.08, "RPBE": 0.08}}, "agreement_on_the_sign": {"layer 1": "all 4 methods agree", "layer 2": "all 4 methods agree", "layer 3": "all 4 methods agree"}, "first_layer's_change_of_the_surface_energy_J_per_m2": {"r²SCAN+rVV10": 0.8, "PBEsol": 0.92, "rev-vdW-DF2": 0.49, "RPBE": 0.6}, "first_layer's_binding_against_free_atoms_eV": {"r²SCAN+rVV10": 1.3, "PBEsol": 1.14, "rev-vdW-DF2": 0.87, "RPBE": 0.45}, "free_atom's_unpaired_electrons": {"r²SCAN+rVV10": 0.0, "PBEsol": 0.0, "rev-vdW-DF2": 0.0, "RPBE": 0.0}, "bulk_metal_cohesive_energy_eV": {"r²SCAN+rVV10": 1.69, "PBEsol": 1.58, "rev-vdW-DF2": 1.1, "RPBE": 0.74}, "in_r²SCAN+rVV10": {"surface_cell_ang": [[2.587, -1.494], [0.0, 2.987]], "bulk_metal": "hcp, with a = 2.595 Å and c = 4.881 Å", "principal_strains_of_the_layers_percent": {"against its own hcp (0001)": [15.1, 15.1], "against fcc (111) at the same volume per atom": [9.8, 9.8]}, "clean_slab": {"work_function_eV": 5.64}, "with 1 layer": {"neighbours_beneath_from_the_first_layer_up": ["1 O at 2.09 Å, and straight above O at a depth of 2.09 Å"], "top_layer's_other_places_over_this_one_eV": {"3 O at 2.96 Å and 1 Ti at 3.43 Å, and straight above Ti at a depth of 3.43 Å": 0.32}, "bader_charges_from_the_first_layer_up_e": [0.26], "Hirshfeld_moments_from_the_first_layer_up_muB": [0.0], "work_function_eV": 4.42, "atoms_ang": ["O 0.000 0.000 2.000", "Ti 1.725 0.000 2.950", "N 0.862 1.494 4.170", "Ti 0.000 0.000 5.389", "N 1.724 0.000 6.612", "Ti 0.862 1.494 7.839", "N 0.001 -0.002 9.063", "Ti 1.726 -0.003 10.245", "O 0.864 1.491 11.317", "Zn 3.446 -2.982 13.408"]}, "with 2 layers": {"neighbours_beneath_from_the_first_layer_up": ["1 O at 2.03 Å, and straight above O at a depth of 2.03 Å", "3 Zn at 2.65 Å, and straight above Ti at a depth of 5.13 Å"], "bader_charges_from_the_first_layer_up_e": [0.26, 0.02], "Hirshfeld_moments_from_the_first_layer_up_muB": [0.0, 0.0], "work_function_eV": 4.58, "atoms_ang": ["O 0.000 0.000 2.000", "Ti 1.725 0.000 2.950", "N 0.862 1.494 4.170", "Ti 0.000 0.000 5.389", "N 1.725 0.000 6.611", "Ti 0.862 1.494 7.840", "N 0.000 0.000 9.061", "Ti 1.725 0.000 10.234", "O 0.862 1.494 11.328", "Zn 3.449 -2.987 13.357", "Zn 4.312 -4.481 15.369"]}, "with 3 layers": {"neighbours_beneath_from_the_first_layer_up": ["1 O at 1.99 Å, and straight above O at a depth of 1.99 Å", "3 Zn at 2.57 Å, and straight above Ti at a depth of 5.00 Å", "2 Zn at 2.63 Å and 1 Zn at 2.64 Å, and straight above Zn at a depth of 3.90 Å"], "bader_charges_from_the_first_layer_up_e": [0.32, -0.03, 0.02], "Hirshfeld_moments_from_the_first_layer_up_muB": [0.0, 0.0, 0.0], "work_function_eV": 4.53, "atoms_ang": ["O 0.000 0.000 2.000", "Ti 1.725 0.000 2.950", "N 0.862 1.494 4.170", "Ti 0.000 0.000 5.389", "N 1.724 0.000 6.613", "Ti 0.862 1.494 7.844", "N 0.000 0.001 9.062", "Ti 1.724 0.001 10.230", "O 0.862 1.494 11.339", "Zn 3.448 -2.985 13.325", "Zn 4.310 -4.478 15.231", "Zn 6.034 -7.464 17.222"]}}, "run_times": ["r²SCAN+rVV10 relaxation of a clean slab (9 atoms): 68 s on 16 vCPUs (AMD EPYC).", "r²SCAN+rVV10 relaxation of whole layers, with the search for lower states, in the DFT code, 23 runs (10 to 12 atoms): 87 to 1,320 s each on 8 vCPUs (AMD EPYC, Intel Xeon).", "r²SCAN+rVV10 relaxation of whole layers from a shifted start, with no symmetry, in the DFT code, 3 runs (10 to 12 atoms): 57 to 63 s each on 8 vCPUs (AMD EPYC).", "PBEsol relaxation of a clean slab (9 atoms): 6 s on 16 vCPUs (AMD EPYC).", "PBEsol relaxation of whole layers, with the search for lower states, in the DFT code, 3 runs (10 to 12 atoms): 99 to 122 s each on 8 vCPUs (AMD EPYC).", "PBEsol relaxation of whole layers from a shifted start, with no symmetry, in the DFT code, 3 runs (10 to 12 atoms): 34 to 48 s each on 8 vCPUs (AMD EPYC).", "rev-vdW-DF2 relaxation of a clean slab (9 atoms): 8 s on 16 vCPUs (AMD EPYC).", "rev-vdW-DF2 relaxation of whole layers, with the search for lower states, in the DFT code, 3 runs (10 to 12 atoms): 109 to 135 s each on 8 vCPUs (AMD EPYC).", "rev-vdW-DF2 relaxation of whole layers from a shifted start, with no symmetry, in the DFT code, 3 runs (10 to 12 atoms): 32 to 85 s each on 8 vCPUs (AMD EPYC, Intel Xeon).", "RPBE relaxation of a clean slab (9 atoms): 7 s on 16 vCPUs (AMD EPYC).", "RPBE relaxation of whole layers, with the search for lower states, in the DFT code, 3 runs (10 to 12 atoms): 101 to 116 s each on 8 vCPUs (AMD EPYC).", "RPBE relaxation of whole layers from a shifted start, with no symmetry, in the DFT code, 3 runs (10 to 12 atoms): 36 to 48 s each on 8 vCPUs (AMD EPYC).", "r²SCAN+rVV10 single point of a clean slab, with the search for lower states, in the DFT code (9 atoms): 57 s on 16 vCPUs (AMD EPYC).", "r²SCAN+rVV10 states of a free atom in the DFT code (1 atoms): 24 s on 8 vCPUs (AMD EPYC).", "r²SCAN+rVV10 relaxation of a bulk metal in the DFT code (2 atoms): 16 s on 8 vCPUs (AMD EPYC).", "PBEsol single point of a clean slab, with the search for lower states, in the DFT code (9 atoms): 28 s on 16 vCPUs (AMD EPYC).", "PBEsol states of a free atom in the DFT code (1 atoms): 13 s on 8 vCPUs (AMD EPYC).", "PBEsol relaxation of a bulk metal in the DFT code (2 atoms): 9 s on 8 vCPUs (AMD EPYC).", "rev-vdW-DF2 single point of a clean slab, with the search for lower states, in the DFT code (9 atoms): 32 s on 16 vCPUs (AMD EPYC).", "rev-vdW-DF2 states of a free atom in the DFT code (1 atoms): 20 s on 8 vCPUs (AMD EPYC).", "rev-vdW-DF2 relaxation of a bulk metal in the DFT code (2 atoms): 12 s on 8 vCPUs (AMD EPYC).", "RPBE single point of a clean slab, with the search for lower states, in the DFT code (9 atoms): 29 s on 16 vCPUs (AMD EPYC).", "RPBE states of a free atom in the DFT code (1 atoms): 15 s on 8 vCPUs (AMD EPYC).", "RPBE relaxation of a bulk metal in the DFT code (2 atoms): 10 s on 8 vCPUs (AMD EPYC)."]}